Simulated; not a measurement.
{"formula": "SrScIn", "space_group": "P6_3/mmc", "property": "magnetic ground state among collinear orders", "method": {"name": "r²SCAN", "program": "dft", "known_error": "On metals with no moment on V to Ni or in an f shell in our tests, it told rightly whether a magnet has a net moment or is an antiferromagnet in 4 of 7, gave moments to 7 of 18 that have no magnetic order, and made weak magnets' moments several times too large. Its competing phases and elements may have used any of our builds. Put on one zero, their energies agreed within 0.13 meV per atom in nine of ten, but about one magnetic run in fifty ended in another state."}, "structure": {"cell": {"a": 5.275, "c": 7.472}, "sites": [["Sr", "2a", 0, 0, 0], ["Sc", "2c", "1/3", "2/3", 0.25], ["In", "2d", "1/3", "2/3", 0.75]], "relaxed_in": "r²SCAN", "starting_structure": "a guess, made by putting other elements into a known structure and scaling its cell"}, "values": {"magnetic_order": "none", "kind_of_order_is_decided_in_this_method": true, "net_moment_μB_per_formula_unit": 0.0}, "ground_state": {"method": "r²SCAN", "program": "dft", "energy_above_hull_meV_per_atom": 156}, "notes_on_the_results": {"notes": ["No lower state came from starting with parallel spins."]}}